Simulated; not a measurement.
{"material": "Pnma YScO₃(001) on P-4m2 AlInAs₂(100) [zincblende (110)]", "family": "junctions of semiconductors and insulators", "design": {"substrate": "AlInAs2", "film": "YScO3", "fit": 1}, "method": "One abrupt interface between two stoichiometric slabs in vacuum, at 0 K, with the film strained to the substrate. Indices are on the axes of each space group's standard setting. Each crystal was relaxed beforehand in r²SCAN+rVV10 in VASP. The learned potential PET-MAD ranked its faces and endings, and with D3 chose the arrangement, and but for magnetic metals and some other magnets set the film's thinning and inner displacements and each slab's far face, which DFT holds as they are. r²SCAN+rVV10 in our DFT code (PAW, 480 eV, dipole correction) relaxed up to 6 Å on each side of the interface, and the same atoms of each slab alone, for up to three pairs of endings. The values are those of the pair with the highest work of separation less the cost of its two cuts, which is the potential's less what the bare slabs gain in DFT. Band edges are those of the unstrained bulk crystals in HSE06, plus any spin–orbit shift from r²SCAN in VASP, lined up by the atoms' potentials in each slab's middle, and followed to the interface along any field there.", "check_against_measurements": {"summary": "The valence offsets were compared with published measurements on 103 pairs, whatever face was measured, and the conduction offsets on 40, many of them derived from measured gaps. They were 0.91 and 0.93 eV off (root mean square). Half of the valence offsets were within 0.38 eV, but 19 missed by over 1 eV, and the worst by 3.9 eV. Sorted afterwards, those with a face that is said to be made neutral by a partly filled plane, or with a warning of a field, did no better than predicting no change, and those with a gap of over 6 eV were about 1.2 eV off. The work and the dipole are unchecked. About a fifth of the library was added after this comparison: most of its magnets, ordered alloys and semimetals, every crystal of over 24 atoms, and those with Pr, Nd or a noble gas.", "properties": {"valence offset": {"bar": "missed, with a mean error in a change of 0.92 eV, against a bar of 0.35 and 1.76 for predicting no change", "least_change_taken_as_resolved": "0.95 eV"}, "conduction offset": {"bar": "missed, with a mean error in a change of 0.70 eV, against a bar of 0.35 and 1.42 for predicting no change", "least_change_taken_as_resolved": "0.95 eV"}}}, "warnings": ["Under this face, AlInAs₂'s ordered cell has planes with unlike shares of In and Al, where a random alloy's are alike. So its bare levels and the values belong to this ordering and ending, and needn't be the alloy's.", "AlInAs₂ is a small ordered cell, which stands for a crystal whose mixed atoms are usually disordered. Its gap and band edges may differ from a random one's by a few tenths of an eV.", "Nothing tests how far the two crystals would react in time, or whether this interface could be grown. Other faces, endings or oxygen contents can give very different values."], "substrate": {"formula": "AlInAs2", "space_group": "P-4m2", "lattice_lengths_A": [4.14, 4.14, 5.898], "face": "(100)", "cells_in_the_ending": 1, "outer_planes_before_relaxing": "AlAs, InAs at 2.1 Å", "on_the_relaxed_bare_face": "each element's outermost atom lies at a depth of 0.0 Å for As, 0.8 Å for Al and 2.2 Å for In", "hse06_gap_eV": 1.4, "r2scan_rvv10_gap_without_spin_orbit_coupling_eV": 1.22, "spin_orbit_coupling_included": true, "bare_ionisation_energy_eV": 5.45, "bare_electron_affinity_eV": 4.05}, "film": {"formula": "YScO3", "space_group": "Pnma", "lattice_lengths_A": [5.715, 7.888, 5.417], "face": "(001)", "cells_in_the_ending": 1, "outer_planes_before_relaxing": "O₂, O at 0.3 Å, Y₂Sc₂ at 1.0 Å, O at 1.7 Å", "on_the_relaxed_bare_face": "each element's outermost atom lies at a depth of 0.0 Å for O, 0.6 Å for Y and 0.7 Å for Sc", "note": "The lattice lengths are the unstrained crystal's, and the bare levels the strained film's.", "hse06_gap_eV": 6.3, "r2scan_rvv10_gap_without_spin_orbit_coupling_eV": 5.03, "spin_orbit_coupling_included": true, "bare_ionisation_energy_eV": 6.69, "bare_electron_affinity_eV": 0.39}, "fit": "1 cell of YScO₃(001) on 2 of AlInAs₂(100), with [100] along [001], in 48.8 Å² and 118 atoms; the film is strained by +5.0% and +3.2% in the plane and −3.1% along its normal", "values": {"valence_offset_eV": -3.39, "conduction_offset_eV": 1.52, "work_of_separation_J_per_m2": 1.95, "shortest_distance_across_A": 1.79, "interface_dipole_eV": -2.14, "alignment": "straddling (type I), with the lower conduction edge in AlInAs₂ and the higher valence edge in AlInAs₂"}, "standard_errors": {}, "definitions": {"valence_offset_eV": "The film's valence edge less the substrate's.", "conduction_offset_eV": "The film's conduction edge less the substrate's.", "work_of_separation_J_per_m2": "The energy to part the interface into two relaxed slabs, with the film still strained.", "shortest_distance_across_A": "The shortest distance between an atom of the substrate and one of the film.", "interface_dipole_eV": "How far joining raises the film's levels against the substrate's, from where a common vacuum level puts them."}, "search": ["the learned potential PET-MAD, with D3's dispersion, relaxed 32 placings of 2 pairs of endings, and has a work of separation of 2.03 J/m² for this one", "AlInAs₂ ends, before relaxing and in one cell of its face, in AlAs, InAs at 2.1 Å", "YScO₃ ends, before relaxing and in one cell of its face, in O₂, O at 0.3 Å, Y₂Sc₂ at 1.0 Å, O at 1.7 Å", "AlInAs₂'s indices are on its ordered cell's axes, and its (100) is the (110) face of its parent zincblende"], "other_endings": ["in the same DFT with AlInAs₂ ending in InAs, AlAs at 2.1 Å, which ranks 0.61 J/m² behind: valence offset −2.25 eV, conduction offset +2.66 eV, dipole −0.87 eV and work of separation 1.34 J/m², with a bare ionisation energy of 5.31 eV for AlInAs₂ and O–In nearest across (its joined cell's furthest atom, of O, moved 0.66 Å)"], "bonding": "shortest distance across 1.79 Å (O–Al, the film's atom first); contacts within 1.17 times their covalent radii and 0.7 Å of both atoms' shortest: O–Al 6.1 per nm² at 1.79–1.82 Å, Sc–As 4.1 per nm² at 2.71–2.74 Å, Y–As 6.1 per nm² at 2.99–3.20 Å", "structure": {"cell_A": [[0.0, 5.898, 0.0], [-8.28, 0.0, 0.0], [0.0, 0.0, 56.0]], "symbols": "In As Al As In As Al As In As Al As In As Al As In As Al As In As Al As In As Al As In As Al As In As Al As In As Al As In As Al As In As Al As O O O Y Sc Sc Y O O O O O O Y Sc Sc Y O O O O O O Y Sc Sc Y O O O O O O Y Sc Sc Y O O O O O O Y Sc Sc Y O O O O O O Y Sc Sc Y O O O O O O Y Sc Sc Y O O O", "substrate_atoms": 48, "positions_from_the_learned_potential_A": [[-4.14, 5.46, 7.84], [-2.07, 4.08, 7.18], [-2.07, 2.95, 9.36], [-4.14, 1.6, 9.43], [-4.14, 5.88, 11.52], [-2.07, 4.27, 11.49], [-2.07, 2.95, 13.57], [-4.14, 1.6, 13.57], [-4.14, 0.0, 15.64], [-2.07, 4.3, 15.64], [-2.07, 2.95, 17.71], [-4.14, 1.6, 17.71], [-4.14, 0.0, 19.78], [-2.07, 4.3, 19.78], [-2.07, 2.95, 21.85], [-4.14, 1.6, 21.85], [-4.14, 0.0, 23.92], [-2.07, 4.3, 23.92], [-2.08, 2.97, 25.99], [-4.13, 1.6, 26.01], [-4.1, 5.86, 28.06], [-2.05, 4.23, 28.09], [-2.04, 2.68, 30.06], [-3.81, 1.04, 30.35], [-0.0, 5.46, 7.84], [-6.21, 4.08, 7.18], [-6.21, 2.95, 9.36], [-8.28, 1.6, 9.43], [-8.28, 5.88, 11.52], [-6.21, 4.27, 11.49], [-6.21, 2.95, 13.57], [0.0, 1.6, 13.57], [0.0, 0.0, 15.64], [-6.21, 4.3, 15.64], [-6.21, 2.95, 17.71], [0.0, 1.6, 17.71], [0.0, 0.0, 19.78], [-6.21, 4.3, 19.78], [-6.21, 2.95, 21.85], [0.0, 1.6, 21.85], [0.0, 0.0, 23.92], [-6.21, 4.3, 23.92], [-6.22, 2.92, 25.97], [-0.03, 1.62, 25.95], [-0.03, 0.03, 28.0], [-6.22, 4.38, 27.94], [-6.63, 3.7, 30.22], [-8.03, 1.6, 30.1], [-0.39, 0.73, 48.82], [-4.01, 0.73, 48.82], [-6.34, 2.43, 48.5], [-2.2, 5.57, 48.17], [-4.31, 2.57, 48.08], [-0.09, 2.57, 48.08], [-6.34, 0.22, 47.96], [-2.21, 3.21, 47.72], [-7.81, 4.54, 47.07], [-4.88, 4.54, 47.07], [-7.89, 1.67, 46.37], [-4.81, 1.67, 46.37], [-2.2, 0.24, 46.12], [-6.35, 3.23, 45.69], [-4.29, 5.74, 45.46], [-0.12, 5.74, 45.46], [-2.2, 2.43, 45.33], [-6.34, 5.43, 44.8], [-0.77, 4.0, 44.46], [-3.64, 4.0, 44.46], [-0.73, 1.05, 43.85], [-3.67, 1.04, 43.85], [-6.35, 2.49, 43.53], [-2.2, 5.38, 43.0], [-4.27, 2.83, 42.85], [-0.13, 2.83, 42.85], [-6.35, 0.28, 42.7], [-2.21, 3.17, 42.17], [-7.82, 4.62, 41.85], [-4.88, 4.61, 41.85], [-7.83, 1.67, 41.23], [-4.88, 1.66, 41.23], [-2.21, 0.22, 40.91], [-6.35, 3.23, 40.38], [-4.27, 5.78, 40.23], [-0.13, 5.78, 40.23], [-2.2, 2.43, 40.08], [-6.35, 5.44, 39.55], [-0.73, 3.99, 39.23], [-3.68, 3.99, 39.23], [-0.73, 1.05, 38.6], [-3.67, 1.04, 38.6], [-6.35, 2.49, 38.28], [-2.2, 5.38, 37.75], [-4.27, 2.83, 37.6], [-0.13, 2.83, 37.6], [-6.35, 0.28, 37.45], [-2.21, 3.17, 36.92], [-7.82, 4.62, 36.6], [-4.88, 4.61, 36.6], [-7.8, 1.65, 35.98], [-4.88, 1.67, 35.98], [-2.2, 0.22, 35.66], [-6.36, 3.22, 35.15], [-4.27, 5.79, 34.98], [-0.15, 5.79, 34.99], [-2.24, 2.45, 34.83], [-6.35, 5.39, 34.27], [-0.7, 3.99, 34.02], [-3.67, 4.09, 33.87], [-0.77, 1.08, 33.38], [-3.65, 1.12, 33.43], [-6.35, 2.37, 33.03], [-2.2, 5.54, 32.44], [-4.32, 2.87, 32.32], [-0.09, 2.87, 32.46], [-6.33, 0.13, 32.16], [-2.17, 3.42, 31.68], [-7.78, 4.52, 31.36], [-5.23, 4.24, 31.2]], "relaxed_positions_A": [[-4.14, 5.46, 7.84], [-2.07, 4.08, 7.18], [-2.07, 2.95, 9.36], [-4.14, 1.6, 9.43], [-4.14, 5.88, 11.52], [-2.07, 4.27, 11.49], [-2.07, 2.95, 13.57], [-4.14, 1.6, 13.57], [-4.14, 0.0, 15.64], [-2.07, 4.3, 15.64], [-2.07, 2.95, 17.71], [-4.14, 1.6, 17.71], [-4.14, 0.0, 19.78], [-2.07, 4.3, 19.78], [-2.07, 2.95, 21.85], [-4.14, 1.6, 21.85], [-4.14, 0.0, 23.92], [-2.07, 4.3, 23.92], [-2.07, 2.97, 25.99], [-4.13, 1.6, 26.01], [-4.11, 5.86, 28.06], [-2.05, 4.23, 28.1], [-2.05, 2.69, 30.07], [-3.84, 1.05, 30.36], [-0.0, 5.46, 7.84], [-6.21, 4.08, 7.18], [-6.21, 2.95, 9.36], [-8.28, 1.6, 9.43], [-8.28, 5.88, 11.52], [-6.21, 4.27, 11.49], [-6.21, 2.95, 13.57], [0.0, 1.6, 13.57], [0.0, 0.0, 15.64], [-6.21, 4.3, 15.64], [-6.21, 2.95, 17.71], [0.0, 1.6, 17.71], [0.0, 0.0, 19.78], [-6.21, 4.3, 19.78], [-6.21, 2.95, 21.85], [0.0, 1.6, 21.85], [0.0, 0.0, 23.92], [-6.21, 4.3, 23.92], [-6.22, 2.92, 25.97], [-0.03, 1.61, 25.96], [-0.02, 0.01, 28.02], [-6.22, 4.35, 27.95], [-6.64, 3.68, 30.24], [-8.05, 1.6, 30.12], [-0.39, 0.74, 48.83], [-4.01, 0.74, 48.83], [-6.34, 2.44, 48.52], [-2.2, 5.58, 48.18], [-4.31, 2.58, 48.09], [-0.08, 2.58, 48.1], [-6.33, 0.23, 47.98], [-2.2, 3.22, 47.73], [-7.8, 4.55, 47.09], [-4.87, 4.55, 47.08], [-7.88, 1.68, 46.38], [-4.8, 1.67, 46.38], [-2.19, 0.25, 46.13], [-6.34, 3.24, 45.71], [-4.28, 5.75, 45.47], [-0.11, 5.75, 45.47], [-2.19, 2.43, 45.34], [-6.34, 5.44, 44.81], [-0.76, 4.0, 44.48], [-3.63, 4.0, 44.47], [-0.72, 1.05, 43.87], [-3.67, 1.05, 43.87], [-6.34, 2.5, 43.55], [-2.19, 5.39, 43.02], [-4.26, 2.84, 42.87], [-0.12, 2.84, 42.87], [-6.34, 0.29, 42.72], [-2.2, 3.18, 42.18], [-7.82, 4.62, 41.87], [-4.87, 4.62, 41.87], [-7.82, 1.67, 41.24], [-4.87, 1.67, 41.24], [-2.2, 0.23, 40.92], [-6.34, 3.24, 40.39], [-4.27, 5.79, 40.24], [-0.13, 5.78, 40.24], [-2.19, 2.44, 40.09], [-6.34, 5.45, 39.56], [-0.72, 4.0, 39.24], [-3.67, 4.0, 39.24], [-0.72, 1.05, 38.62], [-3.67, 1.05, 38.62], [-6.34, 2.5, 38.3], [-2.19, 5.39, 37.77], [-4.26, 2.84, 37.62], [-0.12, 2.84, 37.62], [-6.34, 0.29, 37.46], [-2.2, 3.18, 36.93], [-7.82, 4.62, 36.62], [-4.87, 4.62, 36.62], [-7.79, 1.66, 36.01], [-4.86, 1.68, 35.99], [-2.2, 0.23, 35.69], [-6.35, 3.23, 35.16], [-4.26, 5.8, 34.99], [-0.14, 5.79, 35.0], [-2.24, 2.45, 34.84], [-6.34, 5.41, 34.29], [-0.68, 3.98, 34.06], [-3.68, 4.09, 33.89], [-0.78, 1.09, 33.41], [-3.64, 1.13, 33.45], [-6.34, 2.38, 33.06], [-2.19, 5.56, 32.43], [-4.32, 2.89, 32.34], [-0.08, 2.88, 32.48], [-6.31, 0.13, 32.16], [-2.17, 3.43, 31.7], [-7.77, 4.52, 31.39], [-5.24, 4.23, 31.21]], "largest_force_eV_per_A": 0.061}, "notes_on_the_results": {"warnings": ["In the slab of YScO₃, the elements' potentials have shifted from the bulk's by amounts that differ by 0.40 eV, and their mean places its edges."]}, "run_times": ["structure search with the learned potential PET-MAD and D3 (118 atoms): 240 s on 16 vCPUs (AMD EPYC).", "r²SCAN+rVV10 potentials and edges of a bulk crystal in our DFT code, 2 runs (4 to 20 atoms): 4 to 13 s each on 16 vCPUs (AMD EPYC).", "HSE06 band edges of a bulk crystal in our DFT code (4 atoms): 7 s on 16 vCPUs (AMD EPYC).", "HSE06 band edges of a bulk crystal in our DFT code (20 atoms): 14 s on 60 vCPUs (AMD EPYC).", "r²SCAN+rVV10 relaxation of a slab in our DFT code, 5 runs (48 to 118 atoms): 63 to 364 s each on 16 vCPUs (AMD EPYC, Intel Xeon).", "r²SCAN+rVV10 single point of a slab in our DFT code, 5 runs (48 to 118 atoms): 42 to 263 s each on 16 vCPUs (Intel Xeon)."]}